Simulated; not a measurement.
{"property": "how strain changes a point defect's energies", "host": "silicon", "formula": "Si", "defect": "C on a site of Si paired with N on a site of Si", "symbol": "C_Si–N_Si", "method": "Plane-wave PAW DFT, in a supercell of 256 sites with one k-point away from Γ, Gaussian smearing of 0.01 eV and no symmetry, at 0 K and without vibrations, dispersion or spin–orbit coupling. Each charge starts from its own lowest site, structure and spin, which a search of many sites, rebonded shapes and random moves had found in r²SCAN and HSE06, without strain and with an older build. HSE06 relaxed the atoms to 0.005 eV/Å without strain, and to 0.01 at each strain of the series. DD-r²SCAN and r²SCAN each moved the atoms again, without strain. Each method has its own lattice and elastic constants, and its cutoff's middle is 510 eV in HSE06, 570 eV in DD-r²SCAN and 570 eV in r²SCAN. DD-r²SCAN is a dielectric-dependent global hybrid on r²SCAN, whose 8.5% of exact exchange is the inverse of r²SCAN's optical permittivity. G₀W₀ gives only the slope of the host's gap, on r²SCAN's orbitals and lattice and among 6×6×6 k-points, and warned that its gap or screening isn't converged. Each relaxed cell was searched for lower electronic states, with an open shell's net spin held. A strained one starts from the unstrained structure and magnetic order, so another form may come lower under strain. Dipoles come from the stress less the perfect supercell's, averaged over the defect's own symmetry. Charged formation energies have Kumagai and Oba's correction, with r²SCAN's static permittivity and its slope in the strain. Their dipoles take the band edge's own slope, in place of the program's estimated offset.", "known_error": "Against measurements, and as a share of their mean size, HSE06 missed the volumes of 12 dopants in Si, Ge, GaAs and diamond by 20% on average, the pressure shifts of 16 levels in Si, Ge, GaAs and InP by 19%, and the traceless dipoles of 6 defects in Si and diamond by 26%, with every clear sign right. Most of those levels' shifts are largely the band's own. No other host was checked, and so no oxide or nitride.", "definitions": "Strain and stress are positive in tension. The conventional cell's a lies along x and its b in the plane of x and y, and tensors are listed as xx, yy, zz, yz, xz and xy. The elastic dipole is minus the formation energy's slope in the strain, with the atoms' chemical potentials fixed. The relaxation volume is that energy's slope in the pressure, where 1 Å³ is 6.24 meV/GPa. It's the crystal's change of volume at a fixed number of sites. An atom's listed neighbours are only its nearest, and may leave out bonds that are over about a tenth longer. A charged defect's values depend on where its electrons go, and have the Fermi level tied to the valence band's top unless they name the conduction band. Where a strain splits either edge, dipoles and slopes take its mean, while the series takes the highest valence state and the lowest conduction one. Under biaxial strain the crystal is a film on the named plane with a free face, and under uniaxial stress a bar along the named direction with free sides, both by linear elasticity. Slopes are for the printed orientation under each equivalent plane or direction. The series takes at each sign the one that lowers the energy most, as if the defect could turn. Each charge is oriented and turned by itself, so the difference of two charges' printed slopes needn't be a level's.", "notes": [], "host_crystal": {"space_group": "Fd-3m", "a_b_c_Å": {"HSE06": [5.439, 5.439, 5.439], "DD-r²SCAN": [5.438, 5.438, 5.438], "r²SCAN": [5.444, 5.444, 5.444]}, "volume_per_atom_Å3": {"HSE06": 20.11, "DD-r²SCAN": 20.1, "r²SCAN": 20.17}, "bulk_modulus_GPa": {"HSE06": 98, "DD-r²SCAN": 99, "r²SCAN": 97}, "elastic_constants_in_HSE06_GPa": {"C11": 169, "C12": 63, "C44": 81}, "band_gap_eV": {"HSE06": 1.14, "DD-r²SCAN": 1.13, "r²SCAN": 0.77}, "gap_under_pressure_meV_per_GPa": {"HSE06": -17.8, "DD-r²SCAN": -17.0, "r²SCAN": -17.7, "G₀W₀": -15.4}, "dipole_to_add_per_unit_charge_for_the_conduction_band_in_HSE06_eV": [-1.7, -1.7, -1.7, 0.0, 0.0, 0.0]}, "states": [{"charge": 0, "net_spin_μB": 1, "structure_in_HSE06": {"point_group_within_0.04_Å": "3m", "in_words": "One N has 3 Si at 1.83 Å, and lies 0.58 Å from a site of Si, which in the perfect crystal has 4 neighbours at a mean 2.35 Å. One C has 3 Si at 1.90 Å, and lies 0.61 Å from a site of Si, which in the perfect crystal has 4 neighbours at a mean 2.35 Å. The host's other largest moves are Si by 0.41 Å, Si by 0.41 Å, Si by 0.41 Å and Si by 0.33 Å. The largest moments, in μB, are 0.48 on C.", "nearest_atoms_Å": ["C -1.02 1.02 1.02", "N 1.02 -1.02 -1.02", "Si -0.31 -1.91 -1.91", "Si 1.91 0.31 -1.91", "Si 1.91 -1.91 0.31", "Si 0.40 1.92 1.92", "Si -1.92 1.92 -0.40", "Si -1.92 -0.40 1.92"]}, "Bader_charges_and_volumes_in_HSE06": "N -2.29 e and 19.4 Å³; C -2.20 e and 21.5 Å³", "elastic_dipole_eV": {"HSE06": [-21.7, -21.7, -21.7, 9.2, -9.2, -9.2], "DD-r²SCAN": [-21.8, -21.8, -21.8, 9.1, -9.1, -9.1], "r²SCAN": [-21.5, -21.5, -21.5, 8.8, -8.8, -8.8]}, "relaxation_volume_Å3": {"HSE06": -35.5, "DD-r²SCAN": -35.4, "r²SCAN": -35.6}, "slopes_of_the_formation_energy": {"meV_per_%_of_biaxial_strain": {"(0 0 1), (0 1 0), (1 0 0)": {"HSE06": 273, "DD-r²SCAN": 276, "r²SCAN": 272}}, "meV_per_%_of_strain_under_uniaxial_stress": {"[1 1 0], [1 0 1], [0 1 -1]": {"HSE06": 226, "DD-r²SCAN": 226, "r²SCAN": 222}, "[1 -1 0], [1 0 -1], [0 1 1]": {"HSE06": 30, "DD-r²SCAN": 32, "r²SCAN": 34}}}}, {"charge": -1, "net_spin_μB": 0, "structure_in_HSE06": {"point_group_within_0.04_Å": "3m", "in_words": "One N has 3 Si at 1.82 Å, and lies 0.62 Å from a site of Si, which in the perfect crystal has 4 neighbours at a mean 2.35 Å. One C has 3 Si at 1.86 Å, and lies 0.53 Å from a site of Si, which in the perfect crystal has 4 neighbours at a mean 2.35 Å. The host's other largest moves are Si by 0.41 Å, Si by 0.41 Å, Si by 0.41 Å and Si by 0.39 Å.", "nearest_atoms_Å": ["C -1.01 1.01 1.01", "N 1.01 -1.01 -1.01", "Si -0.34 -1.88 -1.88", "Si 1.88 0.34 -1.88", "Si 1.88 -1.88 0.34", "Si 0.32 1.93 1.93", "Si -1.93 1.93 -0.32", "Si -1.93 -0.32 1.93"]}, "Bader_charges_and_volumes_in_HSE06": "N -2.29 e and 19.0 Å³; C -2.55 e and 22.6 Å³", "elastic_dipole_eV": {"HSE06": [-23.2, -23.2, -23.2, 9.8, -9.8, -9.8], "DD-r²SCAN": [-23.3, -23.3, -23.3, 9.8, -9.8, -9.8], "r²SCAN": [-22.8, -22.8, -22.8, 9.6, -9.6, -9.6]}, "relaxation_volume_Å3": {"HSE06": -37.9, "DD-r²SCAN": -37.7, "r²SCAN": -37.7}, "relaxation_volume_with_the_Fermi_level_at_the_conduction_band_Å3": {"HSE06": -35.0, "DD-r²SCAN": -34.9, "r²SCAN": -34.9}, "slopes_of_the_formation_energy": {"meV_per_%_of_biaxial_strain": {"(0 0 1), (0 1 0), (1 0 0)": {"HSE06": 292, "DD-r²SCAN": 294, "r²SCAN": 289}}, "meV_per_%_of_strain_under_uniaxial_stress": {"[1 1 0], [1 0 1], [0 1 -1]": {"HSE06": 241, "DD-r²SCAN": 242, "r²SCAN": 237}, "[1 -1 0], [1 0 -1], [0 1 1]": {"HSE06": 32, "DD-r²SCAN": 34, "r²SCAN": 34}}}}], "levels": [{"transition": "(0/-1)", "above_the_valence_band_eV": {"HSE06": 0.57, "DD-r²SCAN": 0.56, "r²SCAN": 0.36}, "growth_of_its_distance_from_the_valence_band_meV_per_GPa": {"HSE06": -15, "DD-r²SCAN": -14, "r²SCAN": -14}, "growth_of_its_distance_from_the_conduction_band_meV_per_GPa": {"HSE06": -3, "DD-r²SCAN": -3, "r²SCAN": -4}}], "agreement_of_the_methods": "Each of the defect's volumes and slopes has 3 methods. Of the 11 that aren't close to zero, they agree on every sign, and their range is a median 2% of the largest size. They agree on the order of the charges' volumes.", "series_in_HSE06": {"hydrostatic_pressure": {"volume_change_%": [-1.5, 0.0, 1.5], "pressure_GPa": [1.52, 0.0, -1.42], "band_gap_eV": [1.109, 1.136, 1.162], "charge_0": {"change_in_formation_energy_meV": [-334, 0, 318], "mean_distance_from_N_to_its_3_nearest_Si_Å": [1.823, 1.83, 1.837], "mean_distance_from_C_to_its_3_nearest_Si_Å": [1.895, 1.904, 1.913]}, "charge_-1": {"change_in_formation_energy_meV": [-357, 0, 340], "mean_distance_from_N_to_its_3_nearest_Si_Å": [1.816, 1.823, 1.831], "mean_distance_from_C_to_its_3_nearest_Si_Å": [1.851, 1.857, 1.863]}, "(0/-1)_above_the_valence_band_eV": [0.545, 0.568, 0.589]}, "biaxial_strain_on_(0 0 1)_unless_another_is_named": {"strain_%": [-2.0, -1.0, 0.0, 1.0, 2.0], "stress_GPa": [-3.92, -1.9, 0.0, 1.8, 3.49], "volume_change_per_unit_strain": 1.26, "band_gap_eV": [0.89, 1.015, 1.136, 0.965, 0.8], "rise_of_the_valence_top_beyond_its_mean_slope_meV": [97, 46, 0, 86, 169], "what_spin–orbit_coupling_would_add_to_that_rise_meV": [0, 0, 0, -14, -15], "charge_0": {"change_in_formation_energy_meV": [-590, -284, 0, 264, 508], "mean_distance_from_N_to_its_3_nearest_Si_Å": [1.818, 1.824, 1.83, 1.836, 1.842], "mean_distance_from_C_to_its_3_nearest_Si_Å": [1.889, 1.896, 1.904, 1.911, 1.918]}, "charge_-1": {"change_in_formation_energy_meV": [-724, -349, 0, 196, 374], "mean_distance_from_N_to_its_3_nearest_Si_Å": [1.811, 1.817, 1.823, 1.829, 1.835], "mean_distance_from_C_to_its_3_nearest_Si_Å": [1.847, 1.852, 1.857, 1.863, 1.868]}, "(0/-1)_above_the_valence_band_eV": [0.433, 0.503, 0.568, 0.5, 0.434]}, "uniaxial_stress_along_[1 1 0]_unless_another_is_named": {"strain_%": [-1.0, 0.0, 1.0], "stress_GPa": [-1.76, 0.0, 1.7], "volume_change_per_unit_strain": 0.59, "band_gap_eV": [1.027, 1.136, 1.048], "rise_of_the_valence_top_beyond_its_mean_slope_meV": [74, 0, 40], "what_spin–orbit_coupling_would_add_to_that_rise_meV": [-13, 0, -5], "charge_0": {"direction": ["[1 1 0]", null, "[1 -1 0]"], "change_in_formation_energy_meV": [-228, 0, 24], "mean_distance_from_N_to_its_3_nearest_Si_Å": [1.826, 1.83, 1.831], "mean_distance_from_C_to_its_3_nearest_Si_Å": [1.899, 1.904, 1.906]}, "charge_-1": {"direction": ["[1 1 0]", null, "[1 -1 0]"], "change_in_formation_energy_meV": [-318, 0, -13], "mean_distance_from_N_to_its_3_nearest_Si_Å": [1.819, 1.823, 1.825], "mean_distance_from_C_to_its_3_nearest_Si_Å": [1.853, 1.857, 1.858]}, "(0/-1)_above_the_valence_band_eV": [0.478, 0.568, 0.531]}}, "run_times": ["HSE06 relaxation and search for lower states of the perfect supercell, in the DFT code (256 atoms): 48 s on one H200.", "HSE06 relaxation and search for lower states, in the DFT code, 2 runs (256 atoms): 50 to 53 s each on one H200.", "HSE06 relaxations and searches for lower states under strain of the perfect supercell, in the DFT code, 4 runs (256 atoms): 83 to 147 s each on one H200.", "HSE06 relaxations and searches for lower states under strain, in the DFT code, 2 runs (256 atoms): 366 to 385 s each on one H200.", "DD-r²SCAN relaxation and search for lower states of the perfect supercell, in the DFT code (256 atoms): 62 s on one H200.", "DD-r²SCAN relaxation and search for lower states, in the DFT code, 2 runs (256 atoms): 59 to 65 s each on one H200.", "r²SCAN relaxation and search for lower states of the perfect supercell, in the DFT code (256 atoms): 229 s on 16 vCPUs (AMD EPYC).", "r²SCAN relaxation and search for lower states, in the DFT code, 2 runs (256 atoms): 283 to 833 s each on 16 vCPUs (Intel Xeon)."]}